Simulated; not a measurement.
{"formula": "Ir2VIn", "space_group": "P4/mmm", "property": "magnetic ordering temperature, exchange couplings and magnons", "method": {"name": "r²SCAN linear response, with a classical Monte Carlo", "program": "The DFT code and UppASD 6.0.2"}, "notes": ["The spins are turned slightly, with all the electrons free to relax, and the energy is mapped on E = −Σ J e·e over pairs of unit vectors, so a positive J favours parallel spins.", "The model leaves out anisotropy, which can hold a collinear order against a small gain.", "The Curie–Weiss temperature is much rougher than an ordering temperature, and can have the wrong sign where couplings compete.", "A coupling's neighbours are the number of such pairs that an atom of its first site has, on average.", "The values leave out spin–orbit coupling.", "The remaining notes are on the crystal's structure and ground state.", "r²SCAN can give a metal moments that are too large, or that the real one lacks, and can choose the wrong order."], "caution": "Some of these results are doubtful; see the notes after them.", "values": {"neel_temperature_K": null, "mean_field_temperature_K": null, "curie_weiss_temperature_K": 284, "model_keeps_the_order": false, "magnon_bandwidth_meV": null, "mean_spins_with_what_they_induce_μB": {"V": 0.78}, "chief_couplings": [{"pair": "V–V", "distance_Å": 2.89, "neighbours": 1, "spins": "parallel", "J_meV": 39.1}, {"pair": "V–V", "distance_Å": 2.89, "neighbours": 2, "spins": "parallel", "J_meV": 18.1}, {"pair": "V–V", "distance_Å": 2.89, "neighbours": 1, "spins": "opposed", "J_meV": 2.1}, {"pair": "V–V", "distance_Å": 4.08, "neighbours": 2, "spins": "parallel", "J_meV": 5.1}, {"pair": "V–V", "distance_Å": 4.08, "neighbours": 2, "spins": "opposed", "J_meV": 2.0}, {"pair": "V–V", "distance_Å": 5.77, "neighbours": 2, "spins": "opposed", "J_meV": -3.5}, {"pair": "V–V", "distance_Å": 5.77, "neighbours": 2, "spins": "parallel", "J_meV": 1.8}, {"pair": "V–V", "distance_Å": 6.45, "neighbours": 6, "spins": "67% opposed", "J_meV": -1.3}, {"pair": "V–V", "distance_Å": 6.45, "neighbours": 2, "spins": "opposed", "J_meV": 0.1}, {"pair": "V–V", "distance_Å": 7.33, "neighbours": 2, "spins": "opposed", "J_meV": -1.4}, {"pair": "V–V", "distance_Å": 8.66, "neighbours": 1, "spins": "opposed", "J_meV": -2.2}, {"pair": "V–V", "distance_Å": 8.66, "neighbours": 2, "spins": "parallel", "J_meV": -1.4}, {"pair": "V–V", "distance_Å": 8.66, "neighbours": 1, "spins": "parallel", "J_meV": 0.0}]}, "structure": {"cell": {"a": 2.886, "c": 7.33}, "sites": [["Ir", "2g", 0, 0, 0.2225], ["V", "1c", 0.5, 0.5, 0], ["In", "1d", 0.5, 0.5, 0.5]], "relaxed_in": "r²SCAN", "starting_structure": "a guess, made by putting other elements into a known structure and scaling its cell"}, "ground_state": {"method": "r²SCAN", "program": "dft", "energy_above_hull_meV_per_atom": 71, "magnetic_order": "antiferromagnetic", "kind_of_order_is_decided_in_this_method": false}, "notes_on_the_results": {"notes": ["With all its spins parallel, the crystal lies 2.3 meV per spin above this order in r²SCAN, which is far more than in the model. So its spins don't follow the model, and none of these values can be relied on.", "In this calculation it is a metal.", "All of one atom's couplings add up to: V +92.9 meV. In such a sum each counts as positive where it favours this order. The model fades them out between 12 and 24 Å, and each sum is of the faded ones, though the chief couplings are given whole. Pairs that the crystal's symmetry relates have different couplings in this order, which no Heisenberg model on a rigid lattice would give. One cause may be that the order strains the cell, so that the pairs' lengths differ from those listed by up to 0.14 Å. The couplings are therefore averaged for all but the magnons, and then add up to: V +42.9 meV. In the model, parallel spins lie 15 meV per spin below this order, with the structure held.", "Cooled in UppASD, the model ends in a spiral or canted state, 18 meV per spin below this order. That gain is 45.0% of the cooled state's energy. In that state the V–V pairs at 2.89 Å that are opposed in this order have a mean cosine of +0.92, and the V–V pairs at 4.08 Å that are opposed in this order have a mean cosine of +0.86.", "In a classical Monte Carlo (UppASD) the cooled state orders at 106 K, against 301 K in mean field. Since that state isn't the collinear order that was calculated, neither of its temperatures is given as a value. Couplings from small turns may not hold so far from the calculated order, so they suggest only that turning some spins would lower it. Moments this small change their size as they turn, which the model leaves out, so the temperatures may be wrong by a factor of two or more.", "The response is on a k-mesh of 500 points, with a smearing of 0.1 eV.", "A metal's distant couplings converge slowly. In our test on 142 metals of up to 16 atoms, by the force theorem, a k-mesh 1.5 times as fine, with the couplings faded out by 36 Å, changed the mean-field temperature by a median 1%. It changed those stiffnesses and magnon speeds that we would give as values by a median 3%, and one in ten by over 14%, and it reversed the order's stability against small turns in 9 of the metals.", "The remaining notes are on the crystal's structure and ground state.", "The magnetic order is undecided, since the lowest states are too close to rank with confidence.", "In its magnetic order, a distortion strains the crystal by up to 0.3% and shifts atoms by up to 0.06 Å, which is averaged out in the structure that is given."]}, "run_times": {"this_property": ["r²SCAN single point (16 atoms, 64 k-points, spin-polarised, light settings): 22 s on 4 vCPUs (AMD EPYC).", "r²SCAN single point with exchange couplings (16 atoms, 500 k-points, spin-polarised): 9.1 min on 16 vCPUs (Intel Xeon).", "UppASD, classical Heisenberg Monte Carlo temperature scan with the model's ground state and spin waves (4 spins and 1,908 couplings per cell, supercells of some thousands of spins): 15 min on 2 vCPUs (AMD EPYC).", "Together these used 3.0 vCPU-hours."]}}